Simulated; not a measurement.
{"property": "segregation of a dopant, solute or vacancy to a planar fault", "host": "Si", "host_structure": "diamond-cubic", "fault": "coherent twin boundary on (1 1 1)", "guest": "interstitial Cu, at a charge of +1", "series": ["Interstitials at the coherent twin boundary on (1 1 1) in diamond-cubic Si"], "definition": "A segregation energy is that of the cell with the guest at a site, less that with it at the reference, 9.1 Å from the fault's middle. A negative one means that the fault binds the guest. The cell has a uniform background of opposite charge, and no free carriers. The record is for this charge alone, which needn't be the stable one.", "method": "r²SCAN in VASP 6.6.1, with plane waves and PAW, in a fixed periodic cell of 288 sites, in which the faults lie 19 Å apart and the guest 13.3 Å from its images. The learned potential PET-MAD, which knows no charge, relaxed 18 starts, in the empty spheres and bonds near the fault and far from it. r²SCAN relaxed every atom from 16 starts, among them the potential's lowest forms, shaken and without symmetry. It took the PAW files Si and Cu, and our own optimiser moved the atoms. Any Bader charges are critic2's, on VASP's grid, and any moments are within the PAW spheres. The plane waves had a cutoff of 370 eV, with Gaussian smearing of 0.01 eV, and energies are taken to zero width. The k-mesh was 2×2×1, shifted off Γ. Each final structure was run with and without spin, unless it had closed shells and a gap of over 0.4 eV, and the lower state kept. HSE06 and PBEsol repeated the main sites as single points on r²SCAN's structures, at 370 and 370 eV. The structures were scaled by 0.999 for PBEsol, which brings the pure host to that functional's own volume. HSE06 began from r²SCAN's spin, at the one k-point (¼, ¼, ¼) and with a coarser grid for the orbitals, and its energies add r²SCAN's change from those to its own mesh and grid. There is no spin–orbit coupling, and no vibration or temperature. Neighbours are listed out to 2.87 Å, or to 1.22 times the nearest one's distance if that is more. The clean fault's and the perfect crystal's values are from smaller cells, with their own meshes and cutoffs. VASP's warning BRMIX is harmless where it comes from starting a charged cell with neutral atoms' densities.", "known_errors": "No segregation energy has been checked against a measurement. Wider or longer cells moved ten guests' energies by 0.003 eV (3%) on average, and at most by 0.019. A search with about three times the starts, and harder shakes, changed one of 32 cases drawn at random by over 0.01 eV: an interstitial H, by 0.08. None of those guests had a lone pair. Any checks and tests that are quoted were made in another program, our DFT code, on like cells. On 33 cases in semiconductors, the two programs' segregation energies differed on average by 0.005 eV (2%) in r²SCAN and 0.004 (2%) in HSE06, and at most by 0.04 of 1.5 eV.", "segregation_energy_on_the_lowest_site_found_in_the_fault's_own_layers_eV": {"r2SCAN": -0.026, "HSE06": -0.023, "PBEsol": -0.029}, "agreement": "The methods agree on the sign. They span 0.006, or 23% of their mean size.", "sites": [{"height_ang": 0.0, "segregation_energy_eV": {"r2SCAN": 0.031}, "r2SCAN": {"neighbours_ang": "2 Si at 2.267, 4 Si at 2.381", "bader_charge_e": -0.1, "gap_on_a_mesh_that_misses_the_band_edges_eV": 0.8}}, {"height_ang": 0.0, "segregation_energy_eV": {"r2SCAN": 0.036}, "r2SCAN": {"neighbours_ang": "2 Si at 2.284, 4 Si at 2.368", "bader_charge_e": -0.1, "gap_on_a_mesh_that_misses_the_band_edges_eV": 0.75}}, {"height_ang": -0.07, "segregation_energy_eV": {"r2SCAN": 0.227}, "r2SCAN": {"neighbours_ang": "1 Si at 2.504, 1 Si at 2.515, 1 Si at 2.536, 1 Si at 2.560, 1 Si at 2.570, 1 Si at 2.593, 1 Si at 2.932, 1 Si at 2.957, 1 Si at 2.969, 1 Si at 3.027, 1 Si at 3.051", "bader_charge_e": 0.3, "gap_on_a_mesh_that_misses_the_band_edges_eV": 0.44}}, {"height_ang": 1.4, "segregation_energy_eV": {"r2SCAN": 0.01}, "r2SCAN": {"neighbours_ang": "3 Si at 2.334, 3 Si at 2.379", "bader_charge_e": 0.0, "gap_on_a_mesh_that_misses_the_band_edges_eV": 0.69}}, {"height_ang": 2.78, "segregation_energy_eV": {"r2SCAN": -0.026, "HSE06": -0.023, "PBEsol": -0.029}, "r2SCAN": {"neighbours_ang": "2 Si at 2.413, 1 Si at 2.433, 1 Si at 2.440, 1 Si at 2.705, 1 Si at 2.732, 2 Si at 2.742, 1 Si at 2.752, 1 Si at 2.777", "bader_charge_e": 0.2, "gap_on_a_mesh_that_misses_the_band_edges_eV": 0.7}}, {"height_ang": -3.13, "segregation_energy_eV": {"r2SCAN": 0.048}, "r2SCAN": {"neighbours_ang": "2 Si at 2.346, 1 Si at 2.351, 3 Si at 2.362", "bader_charge_e": 0.0, "gap_on_a_mesh_that_misses_the_band_edges_eV": 0.76}}, {"height_ang": -3.57, "segregation_energy_eV": {"r2SCAN": -0.021}, "r2SCAN": {"neighbours_ang": "1 Si at 2.404, 2 Si at 2.426, 1 Si at 2.447, 2 Si at 2.713, 1 Si at 2.735, 1 Si at 2.744, 2 Si at 2.766", "bader_charge_e": 0.2, "gap_on_a_mesh_that_misses_the_band_edges_eV": 0.69}}, {"height_ang": -7.9, "segregation_energy_eV": {"r2SCAN": 0.087}, "r2SCAN": {"neighbours_ang": "3 Si at 2.348, 3 Si at 2.357", "bader_charge_e": 0.0, "gap_on_a_mesh_that_misses_the_band_edges_eV": 0.76}}, {"height_ang": 9.06, "role": "the reference", "stands_at_eV": 0.0, "r2SCAN": {"neighbours_ang": "1 Si at 2.415, 2 Si at 2.421, 1 Si at 2.443, 2 Si at 2.720, 1 Si at 2.733, 1 Si at 2.750, 2 Si at 2.761", "bader_charge_e": 0.2, "gap_on_a_mesh_that_misses_the_band_edges_eV": 0.69}}, {"height_ang": -9.42, "segregation_energy_eV": {"r2SCAN": 0.074}, "r2SCAN": {"neighbours_ang": "3 Si at 2.350, 3 Si at 2.359", "bader_charge_e": 0.0, "gap_on_a_mesh_that_misses_the_band_edges_eV": 0.78}}], "clean_fault_r2SCAN": {"energy_mJ_per_m2": 19.0, "expansion_along_the_normal_ang": 0.017, "volume_for_each_site_ang3": 20.14}, "perfect_crystal_r2SCAN": {"space_group": "Fd-3m (227)", "unstrained_cell_to_which_the_indices_refer": {"a_ang": 5.44, "b_ang": 5.44, "c_ang": 5.44, "alpha": 90.0, "beta": 90.0, "gamma": 90.0}, "bulk_modulus_at_fixed_shape_and_sites_GPa": 98, "unstrained_gap_on_its_own_denser_mesh_eV": 0.78}, "structures_r2SCAN": {"about": "The atoms are those nearest the guest, in Å from it, with z along the fault's normal.", "cell_ang": [[11.54, -6.663, 0.0], [0.0, 13.325, 0.0], [0.0, 0.0, 37.723]], "at_a_height_of_2.78_ang": ["Cu 0.000 0.000 0.000", "Si -0.020 -0.019 2.410", "Si 1.966 1.127 -0.834", "Si -1.993 1.121 -0.830", "Si -0.018 -2.295 -0.829", "Si 1.919 1.100 1.558", "Si -1.955 1.099 1.559", "Si -0.019 -2.253 1.560", "Si -0.016 2.218 -1.612", "Si 1.920 -1.134 -1.612", "Si -1.955 -1.136 -1.611"], "at_the_reference": ["Cu 0.000 0.000 0.000", "Si 0.001 -0.026 2.415", "Si -1.980 1.120 -0.828", "Si 1.982 1.119 -0.828", "Si 0.001 -2.300 -0.824", "Si -1.937 1.093 1.564", "Si 1.938 1.093 1.564", "Si 0.001 2.212 -1.605", "Si 0.002 -2.260 1.566", "Si -1.936 -1.140 -1.604", "Si 1.938 -1.140 -1.604"]}, "run_times": ["r²SCAN relaxation of the perfect crystal, in VASP (2 atoms): 40 s on 16 vCPUs (AMD EPYC).", "r²SCAN relaxation of a fault, with single points of it and of the perfect crystal, in VASP (24 atoms): 175 s on 32 vCPUs (Intel Xeon).", "a search of a guest's sites and forms on the learned potential PET-MAD (288 atoms): 173 s on 16 vCPUs (Intel Xeon).", "r²SCAN runs of the wide cell without a guest, in VASP, 2 runs (288 atoms): 1,656 to 2,987 s each on 32 vCPUs (AMD EPYC).", "r²SCAN relaxation and single point of a guest at one site, in VASP, 16 runs (289 atoms): 4,130 to 25,832 s each on 32 vCPUs (AMD EPYC, Intel Xeon).", "HSE06 single points on r²SCAN's structures, in VASP, 2 runs (289 atoms): 4,374 to 4,932 s each on 32 vCPUs (AMD EPYC).", "PBEsol search for the perfect crystal's volume, in VASP (2 atoms): 10 s on 16 vCPUs (Intel Xeon).", "PBEsol single points on r²SCAN's structures, in VASP, 2 runs (289 atoms): 1,047 to 1,461 s each on 32 vCPUs (AMD EPYC)."]}